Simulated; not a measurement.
{"series": "The wires of RhAl (CsCl type) along [111]", "what_changes": "the diameter, and with it the cross-section's shape and any surplus element", "about": "These values are gathered from the members' own records, and the series may have further members that aren't given here. A pair of members is compared in the methods that have both. The methods disagree on it if two put it in opposite orders, each by more than any stated margin, and it's otherwise too close to tell if one is within that margin. Signs are counted likewise. A percentage is null where the mean size is within the margin. Agreement between methods doesn't show that they're right.", "quantities": [{"quantity": "the ballistic conductance per area along [111], in 1/(fΩ m²)", "methods_and_checks": [{"for": ["0.44 nm, of Al3Rh3", "1.33 nm, of Al27Rh27", "1.55 nm, of Al37Rh37"], "about": "Plane-wave DFT in VASP, for perfect, free-standing cuts through the crystal, relaxed in r²SCAN in their shortest repeat, and scaled to each other method's lattice. Sizes are nominal. The ballistic conductance counts the open channels at 300 K, and isn't a resistivity. It hasn't been checked against measurements."}, {"for": ["0.57 nm, of Al5Rh5", "0.81 nm, of Al10Rh10", "0.96 nm, of Al14Rh14"], "about": "Plane-wave DFT in VASP, for perfect, free-standing cuts through the crystal, relaxed in r²SCAN in their shortest repeat, and scaled to each other method's lattice. PBEsol+SOC has spin–orbit coupling. Sizes are nominal. The ballistic conductance counts the open channels at 300 K, and isn't a resistivity. It hasn't been checked against measurements."}], "members": [{"member": "0.44 nm, of Al3Rh3", "note": "It has moments in r²SCAN, unlike the bulk in these runs. r²SCAN tends to overestimate a metal's moments, so they may be too large or spurious. Its moments gain only 13 meV, on few k-points, and weren't checked on denser ones, which removed some such gains in other wires.", "r²SCAN": 0.889, "PBEsol": 1.04, "RPBE": 0.911}, {"member": "0.57 nm, of Al5Rh5", "note": "In r²SCAN, PBEsol, RPBE and PBEsol+SOC it has a gap, so only thermal carriers conduct, and their number is very unsure, as these functionals usually underestimate gaps. The work function is then counted from within that gap.", "r²SCAN": 0.281, "PBEsol": 0.289, "RPBE": 0.316, "PBEsol+SOC": 0.312}, {"member": "0.81 nm, of Al10Rh10", "r²SCAN": 0.485, "PBEsol": 0.547, "RPBE": 0.519, "PBEsol+SOC": 0.522}, {"member": "0.96 nm, of Al14Rh14", "r²SCAN": 0.546, "PBEsol": 0.555, "RPBE": 0.501, "PBEsol+SOC": 0.544}, {"member": "1.33 nm, of Al27Rh27", "r²SCAN": 0.356, "PBEsol": 0.322, "RPBE": 0.319}, {"member": "1.55 nm, of Al37Rh37", "r²SCAN": 0.361, "PBEsol": 0.361, "RPBE": 0.346}], "agreement": {"margin": 0.01, "all methods": {"on_each_member's_sign": {"agree": 6, "disagree": 0}, "on_each_pair's_order": {"agree": 12, "disagree": 1, "too_close_to_tell": 2}}, "PBEsol against r²SCAN": {"on_each_member's_sign": {"agree": 6, "disagree": 0}, "on_each_pair's_order": {"agree": 13, "disagree": 0, "too_close_to_tell": 2}, "mean_difference": 0.0327, "mean_absolute_difference_as_percent_of_the_mean_size": 9.0, "mean_absolute_difference_in_changes_between_members_as_percent_of_their_mean_size": 29.8}, "RPBE against r²SCAN": {"on_each_member's_sign": {"agree": 6, "disagree": 0}, "on_each_pair's_order": {"agree": 12, "disagree": 1, "too_close_to_tell": 2}, "mean_difference": -0.001, "mean_absolute_difference_as_percent_of_the_mean_size": 6.4, "mean_absolute_difference_in_changes_between_members_as_percent_of_their_mean_size": 17.4}, "PBEsol+SOC against r²SCAN": {"on_each_member's_sign": {"agree": 3, "disagree": 0}, "on_each_pair's_order": {"agree": 3, "disagree": 0}, "mean_difference": 0.022, "mean_absolute_difference_as_percent_of_the_mean_size": 5.3, "mean_absolute_difference_in_changes_between_members_as_percent_of_their_mean_size": 14.7}}}, {"quantity": "the excess energy over the bulk and any surplus element, for the nominal surface, in J/m²", "methods_and_checks": [{"for": ["0.44 nm, of Al3Rh3", "1.33 nm, of Al27Rh27", "1.55 nm, of Al37Rh37"], "about": "Plane-wave DFT in VASP, for perfect, free-standing cuts through the crystal, relaxed in r²SCAN in their shortest repeat, and scaled to each other method's lattice. Sizes are nominal. The ballistic conductance counts the open channels at 300 K, and isn't a resistivity. It hasn't been checked against measurements."}, {"for": ["0.57 nm, of Al5Rh5", "0.81 nm, of Al10Rh10", "0.96 nm, of Al14Rh14"], "about": "Plane-wave DFT in VASP, for perfect, free-standing cuts through the crystal, relaxed in r²SCAN in their shortest repeat, and scaled to each other method's lattice. PBEsol+SOC has spin–orbit coupling. Sizes are nominal. The ballistic conductance counts the open channels at 300 K, and isn't a resistivity. It hasn't been checked against measurements."}], "members": [{"member": "0.44 nm, of Al3Rh3", "note": "It has moments in r²SCAN, unlike the bulk in these runs. r²SCAN tends to overestimate a metal's moments, so they may be too large or spurious. Its moments gain only 13 meV, on few k-points, and weren't checked on denser ones, which removed some such gains in other wires.", "r²SCAN": 2.53, "PBEsol": 2.61, "RPBE": 2.05}, {"member": "0.57 nm, of Al5Rh5", "note": "In r²SCAN, PBEsol, RPBE and PBEsol+SOC it has a gap, so only thermal carriers conduct, and their number is very unsure, as these functionals usually underestimate gaps. The work function is then counted from within that gap.", "r²SCAN": 2.54, "PBEsol": 2.63, "RPBE": 2.07}, {"member": "0.81 nm, of Al10Rh10", "r²SCAN": 2.41, "PBEsol": 2.49, "RPBE": 1.96}, {"member": "0.96 nm, of Al14Rh14", "r²SCAN": 2.39, "PBEsol": 2.47, "RPBE": 1.95}, {"member": "1.33 nm, of Al27Rh27", "r²SCAN": 2.31, "PBEsol": 2.38, "RPBE": 1.88}, {"member": "1.55 nm, of Al37Rh37", "r²SCAN": 2.27, "PBEsol": 2.34, "RPBE": 1.85}], "agreement": {"margin": 0.03, "all methods": {"on_each_member's_sign": {"agree": 6, "disagree": 0}, "on_each_pair's_order": {"agree": 12, "disagree": 0, "too_close_to_tell": 3}}, "PBEsol against r²SCAN": {"on_each_member's_sign": {"agree": 6, "disagree": 0}, "on_each_pair's_order": {"agree": 13, "disagree": 0, "too_close_to_tell": 2}, "mean_difference": 0.0783, "mean_absolute_difference_as_percent_of_the_mean_size": 3.3, "mean_absolute_difference_in_changes_between_members_as_percent_of_their_mean_size": 6.4}, "RPBE against r²SCAN": {"on_each_member's_sign": {"agree": 6, "disagree": 0}, "on_each_pair's_order": {"agree": 12, "disagree": 0, "too_close_to_tell": 3}, "mean_difference": -0.448, "mean_absolute_difference_as_percent_of_the_mean_size": 18.6, "mean_absolute_difference_in_changes_between_members_as_percent_of_their_mean_size": 21.2}}}]}